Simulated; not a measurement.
{"series": "Mo as a solute at steps", "what_changes": "the surface and its step", "about": "These values are gathered from the members' own records, and the series may have further members that aren't given here. A pair of members is compared in the methods that have both. The methods disagree on it if two put it in opposite orders, each by more than any stated margin, and it's otherwise too close to tell if one is within that margin. Signs are counted likewise. A percentage is null where the mean size is within the margin. Agreement between methods doesn't show that they're right.", "quantities": [{"quantity": "the binding to the step, in eV", "methods_and_checks": ["Single points in VASP on PBEsol's structures, each stretched to the method's own bulk lattice, at 0 K and with no reconstruction. The method missed our check of whether guests gather at steps: r²SCAN+rVV10 matched 27 of 29 observations on our usual k-mesh, but so does always guessing steps. The cell's size is the largest numerical error that we found. In PBEsol tests of guests on Cu, Mo and Ru, terraces about 1.5 times as wide moved the binding by 0.01 to 0.12 eV, which is 5 to 40% of those over 0.1 eV."], "members": [{"member": "the A step (close-packed, with a square microfacet) on Cu(111)", "note": "The single points leave forces of up to 0.77 eV/Å in r²SCAN+rVV10, so relaxing further in that method would change the energy more than usual. In r²SCAN+rVV10 the guest's moment differs by up to 1.7 μB from that with which its site was relaxed, so the structure may not suit that state. In RPBE the guest's moment differs by up to 1.6 μB from that with which its site was relaxed, so the structure may not suit that state. r²SCAN+rVV10 has several electronic states of this guest, and may have a lower one that neither start found.", "PBEsol": 0.22, "RPBE": 0.19}, {"member": "the A step (close-packed, with a square microfacet) on Ru(0001)", "r²SCAN+rVV10": 0.18, "PBEsol": 0.16}, {"member": "the B step (close-packed, with a triangular microfacet) on Cu(111)", "note": "The single points leave forces of up to 0.88 eV/Å in r²SCAN+rVV10, so relaxing further in that method would change the energy more than usual. In r²SCAN+rVV10 the guest's moment differs by up to 1.9 μB from that with which its site was relaxed, so the structure may not suit that state. In RPBE the guest's moment differs by up to 1.7 μB from that with which its site was relaxed, so the structure may not suit that state. r²SCAN+rVV10 has several electronic states of this guest, and may have a lower one that neither start found.", "r²SCAN+rVV10": 0.26, "PBEsol": 0.4, "RPBE": 0.35}, {"member": "the B step (close-packed, with a triangular microfacet) on Ir(111)", "r²SCAN+rVV10": 0.35, "PBEsol": 0.33, "RPBE": 0.35}, {"member": "the B step (close-packed, with a triangular microfacet) on Rh(111)", "note": "The single points leave forces of up to 0.37 eV/Å in RPBE, so relaxing further in that method would change the energy more than usual.", "PBEsol": 0.45, "RPBE": 0.48, "LDA": 0.43}, {"member": "the B step (close-packed, with a triangular microfacet) on Ru(0001)", "RPBE": 0.19}, {"member": "the step along [011] on Cu(100)", "note": "The single points leave forces of up to 0.71 eV/Å in r²SCAN+rVV10, so relaxing further in that method would change the energy more than usual. In r²SCAN+rVV10 the guest's moment differs by up to 1.2 μB from that with which its site was relaxed, so the structure may not suit that state. In RPBE the guest's moment differs by up to 1.1 μB from that with which its site was relaxed, so the structure may not suit that state.", "r²SCAN+rVV10": 0.24, "PBEsol": 0.49, "RPBE": 0.36}, {"member": "the step along [1-11] on W(110)", "RPBE": 0.16}]}, {"quantity": "the energy in the edge, relative to that in the terrace, in eV", "methods_and_checks": ["Single points in VASP on PBEsol's structures, each stretched to the method's own bulk lattice, at 0 K and with no reconstruction. The method missed our check of whether guests gather at steps: r²SCAN+rVV10 matched 27 of 29 observations on our usual k-mesh, but so does always guessing steps. The cell's size is the largest numerical error that we found. In PBEsol tests of guests on Cu, Mo and Ru, terraces about 1.5 times as wide moved the binding by 0.01 to 0.12 eV, which is 5 to 40% of those over 0.1 eV."], "members": [{"member": "the A step (close-packed, with a square microfacet) on Cu(111)", "note": "The single points leave forces of up to 0.77 eV/Å in r²SCAN+rVV10, so relaxing further in that method would change the energy more than usual. In r²SCAN+rVV10 the guest's moment differs by up to 1.7 μB from that with which its site was relaxed, so the structure may not suit that state. In RPBE the guest's moment differs by up to 1.6 μB from that with which its site was relaxed, so the structure may not suit that state. r²SCAN+rVV10 has several electronic states of this guest, and may have a lower one that neither start found.", "PBEsol": 0.5, "RPBE": 0.35}, {"member": "the A step (close-packed, with a square microfacet) on Ru(0001)", "r²SCAN+rVV10": 0.06, "PBEsol": 0.06, "RPBE": 0.09}, {"member": "the B step (close-packed, with a triangular microfacet) on Cu(111)", "note": "The single points leave forces of up to 0.88 eV/Å in r²SCAN+rVV10, so relaxing further in that method would change the energy more than usual. In r²SCAN+rVV10 the guest's moment differs by up to 1.9 μB from that with which its site was relaxed, so the structure may not suit that state. In RPBE the guest's moment differs by up to 1.7 μB from that with which its site was relaxed, so the structure may not suit that state. r²SCAN+rVV10 has several electronic states of this guest, and may have a lower one that neither start found.", "PBEsol": 0.44, "RPBE": 0.31}, {"member": "the B step (close-packed, with a triangular microfacet) on Ir(111)", "r²SCAN+rVV10": -0.07, "PBEsol": -0.07, "RPBE": -0.03}, {"member": "the B step (close-packed, with a triangular microfacet) on Rh(111)", "note": "The single points leave forces of up to 0.37 eV/Å in RPBE, so relaxing further in that method would change the energy more than usual.", "PBEsol": 0.08, "RPBE": 0.12, "LDA": 0.06}, {"member": "the B step (close-packed, with a triangular microfacet) on Ru(0001)", "r²SCAN+rVV10": 0.03, "PBEsol": 0.02, "RPBE": 0.05}, {"member": "the step along [011] on Cu(100)", "note": "The single points leave forces of up to 0.71 eV/Å in r²SCAN+rVV10, so relaxing further in that method would change the energy more than usual. In r²SCAN+rVV10 the guest's moment differs by up to 1.2 μB from that with which its site was relaxed, so the structure may not suit that state. In RPBE the guest's moment differs by up to 1.1 μB from that with which its site was relaxed, so the structure may not suit that state.", "PBEsol": 0.21}, {"member": "the step along [1-11] on W(110)", "RPBE": -0.16}]}, {"quantity": "the energy in the foot, relative to that in the terrace, in eV", "methods_and_checks": ["Single points in VASP on PBEsol's structures, each stretched to the method's own bulk lattice, at 0 K and with no reconstruction. The method missed our check of whether guests gather at steps: r²SCAN+rVV10 matched 27 of 29 observations on our usual k-mesh, but so does always guessing steps. The cell's size is the largest numerical error that we found. In PBEsol tests of guests on Cu, Mo and Ru, terraces about 1.5 times as wide moved the binding by 0.01 to 0.12 eV, which is 5 to 40% of those over 0.1 eV."], "members": [{"member": "the A step (close-packed, with a square microfacet) on Cu(111)", "note": "The single points leave forces of up to 0.77 eV/Å in r²SCAN+rVV10, so relaxing further in that method would change the energy more than usual. In r²SCAN+rVV10 the guest's moment differs by up to 1.7 μB from that with which its site was relaxed, so the structure may not suit that state. In RPBE the guest's moment differs by up to 1.6 μB from that with which its site was relaxed, so the structure may not suit that state. r²SCAN+rVV10 has several electronic states of this guest, and may have a lower one that neither start found.", "PBEsol": -0.22, "RPBE": -0.19}, {"member": "the A step (close-packed, with a square microfacet) on Ru(0001)", "r²SCAN+rVV10": -0.18, "PBEsol": -0.16}, {"member": "the B step (close-packed, with a triangular microfacet) on Cu(111)", "note": "The single points leave forces of up to 0.88 eV/Å in r²SCAN+rVV10, so relaxing further in that method would change the energy more than usual. In r²SCAN+rVV10 the guest's moment differs by up to 1.9 μB from that with which its site was relaxed, so the structure may not suit that state. In RPBE the guest's moment differs by up to 1.7 μB from that with which its site was relaxed, so the structure may not suit that state. r²SCAN+rVV10 has several electronic states of this guest, and may have a lower one that neither start found.", "r²SCAN+rVV10": -0.26, "PBEsol": -0.4, "RPBE": -0.35}, {"member": "the B step (close-packed, with a triangular microfacet) on Ir(111)", "r²SCAN+rVV10": -0.35, "PBEsol": -0.33, "RPBE": -0.35}, {"member": "the B step (close-packed, with a triangular microfacet) on Rh(111)", "note": "The single points leave forces of up to 0.37 eV/Å in RPBE, so relaxing further in that method would change the energy more than usual.", "PBEsol": -0.45, "RPBE": -0.48, "LDA": -0.43}, {"member": "the B step (close-packed, with a triangular microfacet) on Ru(0001)", "RPBE": -0.19}, {"member": "the step along [011] on Cu(100)", "note": "The single points leave forces of up to 0.71 eV/Å in r²SCAN+rVV10, so relaxing further in that method would change the energy more than usual. In r²SCAN+rVV10 the guest's moment differs by up to 1.2 μB from that with which its site was relaxed, so the structure may not suit that state. In RPBE the guest's moment differs by up to 1.1 μB from that with which its site was relaxed, so the structure may not suit that state.", "r²SCAN+rVV10": -0.24, "PBEsol": -0.49, "RPBE": -0.36}, {"member": "the step along [1-11] on W(110)", "r²SCAN+rVV10": 0.12, "PBEsol": 0.11, "RPBE": 0.12}]}, {"quantity": "the energy added against the step, relative to that in the terrace, in eV", "methods_and_checks": ["Single points in VASP on PBEsol's structures, each stretched to the method's own bulk lattice, at 0 K and with no reconstruction. The method missed our check of whether guests gather at steps: r²SCAN+rVV10 matched 27 of 29 observations on our usual k-mesh, but so does always guessing steps. The cell's size is the largest numerical error that we found. In PBEsol tests of guests on Cu, Mo and Ru, terraces about 1.5 times as wide moved the binding by 0.01 to 0.12 eV, which is 5 to 40% of those over 0.1 eV."], "members": [{"member": "the A step (close-packed, with a square microfacet) on Cu(111)", "note": "The single points leave forces of up to 0.77 eV/Å in r²SCAN+rVV10, so relaxing further in that method would change the energy more than usual. In r²SCAN+rVV10 the guest's moment differs by up to 1.7 μB from that with which its site was relaxed, so the structure may not suit that state. In RPBE the guest's moment differs by up to 1.6 μB from that with which its site was relaxed, so the structure may not suit that state. r²SCAN+rVV10 has several electronic states of this guest, and may have a lower one that neither start found.", "r²SCAN+rVV10": 0.56, "PBEsol": 1.07, "RPBE": 0.77}, {"member": "the A step (close-packed, with a square microfacet) on Ru(0001)", "r²SCAN+rVV10": 0.22, "PBEsol": 0.26, "RPBE": 0.24}, {"member": "the B step (close-packed, with a triangular microfacet) on Cu(111)", "note": "The single points leave forces of up to 0.88 eV/Å in r²SCAN+rVV10, so relaxing further in that method would change the energy more than usual. In r²SCAN+rVV10 the guest's moment differs by up to 1.9 μB from that with which its site was relaxed, so the structure may not suit that state. In RPBE the guest's moment differs by up to 1.7 μB from that with which its site was relaxed, so the structure may not suit that state. r²SCAN+rVV10 has several electronic states of this guest, and may have a lower one that neither start found.", "r²SCAN+rVV10": 0.67, "PBEsol": 1.14, "RPBE": 0.85}, {"member": "the B step (close-packed, with a triangular microfacet) on Ir(111)", "r²SCAN+rVV10": 0.85, "PBEsol": 0.86, "RPBE": 0.85}, {"member": "the B step (close-packed, with a triangular microfacet) on Rh(111)", "note": "The single points leave forces of up to 0.37 eV/Å in RPBE, so relaxing further in that method would change the energy more than usual.", "PBEsol": 0.93, "RPBE": 0.9, "LDA": 0.91}, {"member": "the B step (close-packed, with a triangular microfacet) on Ru(0001)", "r²SCAN+rVV10": 0.67, "PBEsol": 0.67, "RPBE": 0.64}, {"member": "the step along [011] on Cu(100)", "note": "The single points leave forces of up to 0.71 eV/Å in r²SCAN+rVV10, so relaxing further in that method would change the energy more than usual. In r²SCAN+rVV10 the guest's moment differs by up to 1.2 μB from that with which its site was relaxed, so the structure may not suit that state. In RPBE the guest's moment differs by up to 1.1 μB from that with which its site was relaxed, so the structure may not suit that state.", "r²SCAN+rVV10": 0.5, "PBEsol": 0.76, "RPBE": 0.59}, {"member": "the step along [1-11] on W(110)", "r²SCAN+rVV10": 0.39, "PBEsol": 0.4, "RPBE": 0.32}], "agreement": {"margin": 0.05, "all methods": {"on_each_member's_sign": {"agree": 8, "disagree": 0}, "on_each_pair's_order": {"agree": 20, "disagree": 5, "too_close_to_tell": 3}}, "RPBE against PBEsol": {"on_each_member's_sign": {"agree": 8, "disagree": 0}, "on_each_pair's_order": {"agree": 22, "disagree": 2, "too_close_to_tell": 4}, "mean_difference": -0.116, "mean_absolute_difference_as_percent_of_the_mean_size": 15.3, "mean_absolute_difference_in_changes_between_members_as_percent_of_their_mean_size": 37.1}, "r²SCAN+rVV10 against PBEsol": {"on_each_member's_sign": {"agree": 7, "disagree": 0}, "on_each_pair's_order": {"agree": 16, "disagree": 4, "too_close_to_tell": 1}, "mean_difference": -0.186, "mean_absolute_difference_as_percent_of_the_mean_size": 25.2, "mean_absolute_difference_in_changes_between_members_as_percent_of_their_mean_size": 64.7}}}, {"quantity": "the energy added on the terrace, relative to that in the terrace, in eV", "methods_and_checks": ["Single points in VASP on PBEsol's structures, each stretched to the method's own bulk lattice, at 0 K and with no reconstruction. The method missed our check of whether guests gather at steps: r²SCAN+rVV10 matched 27 of 29 observations on our usual k-mesh, but so does always guessing steps. The cell's size is the largest numerical error that we found. In PBEsol tests of guests on Cu, Mo and Ru, terraces about 1.5 times as wide moved the binding by 0.01 to 0.12 eV, which is 5 to 40% of those over 0.1 eV."], "members": [{"member": "the A step (close-packed, with a square microfacet) on Cu(111)", "note": "The single points leave forces of up to 0.77 eV/Å in r²SCAN+rVV10, so relaxing further in that method would change the energy more than usual. In r²SCAN+rVV10 the guest's moment differs by up to 1.7 μB from that with which its site was relaxed, so the structure may not suit that state. In RPBE the guest's moment differs by up to 1.6 μB from that with which its site was relaxed, so the structure may not suit that state. r²SCAN+rVV10 has several electronic states of this guest, and may have a lower one that neither start found.", "r²SCAN+rVV10": 1.32, "PBEsol": 2.07, "RPBE": 1.49}, {"member": "the A step (close-packed, with a square microfacet) on Ru(0001)", "r²SCAN+rVV10": 1.45, "PBEsol": 1.53, "RPBE": 1.31}, {"member": "the B step (close-packed, with a triangular microfacet) on Cu(111)", "note": "The single points leave forces of up to 0.88 eV/Å in r²SCAN+rVV10, so relaxing further in that method would change the energy more than usual. In r²SCAN+rVV10 the guest's moment differs by up to 1.9 μB from that with which its site was relaxed, so the structure may not suit that state. In RPBE the guest's moment differs by up to 1.7 μB from that with which its site was relaxed, so the structure may not suit that state. r²SCAN+rVV10 has several electronic states of this guest, and may have a lower one that neither start found.", "r²SCAN+rVV10": 1.34, "PBEsol": 2.06, "RPBE": 1.51}, {"member": "the B step (close-packed, with a triangular microfacet) on Ir(111)", "r²SCAN+rVV10": 1.77, "PBEsol": 1.82, "RPBE": 1.55}, {"member": "the B step (close-packed, with a triangular microfacet) on Rh(111)", "note": "The single points leave forces of up to 0.37 eV/Å in RPBE, so relaxing further in that method would change the energy more than usual.", "PBEsol": 1.93, "RPBE": 1.69, "LDA": 1.95}, {"member": "the B step (close-packed, with a triangular microfacet) on Ru(0001)", "r²SCAN+rVV10": 1.45, "PBEsol": 1.53, "RPBE": 1.31}, {"member": "the step along [011] on Cu(100)", "note": "The single points leave forces of up to 0.71 eV/Å in r²SCAN+rVV10, so relaxing further in that method would change the energy more than usual. In r²SCAN+rVV10 the guest's moment differs by up to 1.2 μB from that with which its site was relaxed, so the structure may not suit that state. In RPBE the guest's moment differs by up to 1.1 μB from that with which its site was relaxed, so the structure may not suit that state.", "r²SCAN+rVV10": 1.14, "PBEsol": 1.49, "RPBE": 1.15}, {"member": "the step along [1-11] on W(110)", "r²SCAN+rVV10": 1.04, "PBEsol": 1.09, "RPBE": 0.84}], "agreement": {"margin": 0.05, "all methods": {"on_each_member's_sign": {"agree": 8, "disagree": 0}, "on_each_pair's_order": {"agree": 16, "disagree": 8, "too_close_to_tell": 4}}, "RPBE against PBEsol": {"on_each_member's_sign": {"agree": 8, "disagree": 0}, "on_each_pair's_order": {"agree": 20, "disagree": 3, "too_close_to_tell": 5}, "mean_difference": -0.334, "mean_absolute_difference_as_percent_of_the_mean_size": 19.7, "mean_absolute_difference_in_changes_between_members_as_percent_of_their_mean_size": 40.1}, "r²SCAN+rVV10 against PBEsol": {"on_each_member's_sign": {"agree": 7, "disagree": 0}, "on_each_pair's_order": {"agree": 11, "disagree": 6, "too_close_to_tell": 4}, "mean_difference": -0.297, "mean_absolute_difference_as_percent_of_the_mean_size": 17.9, "mean_absolute_difference_in_changes_between_members_as_percent_of_their_mean_size": 84.9}}}]}